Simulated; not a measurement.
{"series": "Adsorption of the compounds SiX4 on hydroxylated rutile SnO₂(110), with 4.7 terminal OH and 4.7 bridging OH per nm²", "what_changes": "the ligands", "about": "These values are gathered from the members' own records, and the series may have further members that aren't given here. A pair of members is compared in the methods that have both. The methods disagree on it if two put it in opposite orders, each by more than any stated margin, and it's otherwise too close to tell if one is within that margin. Signs are counted likewise. A percentage is null where the mean size is within the margin. Agreement between methods doesn't show that they're right.", "quantities": [{"quantity": "adsorption energy, in eV", "methods_and_checks": ["Plane-wave PAW DFT, with one adsorbate in a periodic slab's cell. A learned potential proposed the poses, r²SCAN+rVV10 relaxed the best, and the other functionals took its lowest structure, which they relaxed again on metals and left as it was elsewhere, so another form may be lower in them. Each value is for the lowest structure found in which the adsorbate stays whole, counted from the clean slab and the free adsorbate, and is negative for binding. A member that reacted in every start, or in effect in its lowest structure, is missing. Reactions weren't searched for and no barrier was calculated, so a member with no remark on a lower product may be only metastable too. Members can also differ in their cell, as each one's coverage shows, and unlike surfaces in their slab's thickness and in how fully they're ended."], "members": [{"member": "SiH4", "note": "0.8 per nm²; no bond to the surface; its class is unchecked against measurements", "r²SCAN+rVV10": -0.25, "rev-vdW-DF2": -0.21, "RPBE-D3": -0.22, "HSE06-D3": -0.31, "ωB97M-V": -0.27}, {"member": "SiF4", "note": "0.8 per nm²; Si bonded to the surface's O at 1.85 Å, hydrogen-bonded; its class is unchecked against measurements", "r²SCAN+rVV10": -0.49, "rev-vdW-DF2": -0.24, "RPBE-D3": -0.03, "HSE06-D3": -0.49, "ωB97M-V": -0.49}, {"member": "SiCl4", "note": "0.8 per nm²; hydrogen-bonded; its class is unchecked against measurements", "r²SCAN+rVV10": -0.46, "rev-vdW-DF2": -0.37, "RPBE-D3": -0.4, "HSE06-D3": -0.56, "ωB97M-V": -0.49}, {"member": "SiMe4", "note": "0.8 per nm²; no bond to the surface; its class is unchecked against measurements", "r²SCAN+rVV10": -0.43, "rev-vdW-DF2": -0.36, "RPBE-D3": -0.41, "HSE06-D3": -0.5, "ωB97M-V": -0.45}, {"member": "Si(OEt)4", "note": "0.8 per nm²; hydrogen-bonded; its class is unchecked against measurements", "r²SCAN+rVV10": -0.95, "rev-vdW-DF2": -0.82, "RPBE-D3": -0.83, "HSE06-D3": -0.98, "ωB97M-V": -0.96}], "agreement": {"margin": 0.05, "all methods": {"on_each_member's_sign": {"agree": 4, "disagree": 0, "too_close_to_tell": 1}, "on_each_pair's_order": {"agree": 6, "disagree": 2, "too_close_to_tell": 2}}, "rev-vdW-DF2 against r²SCAN+rVV10": {"on_each_member's_sign": {"agree": 5, "disagree": 0}, "on_each_pair's_order": {"agree": 6, "disagree": 1, "too_close_to_tell": 3}, "mean_difference": 0.116, "mean_absolute_difference_as_percent_of_the_mean_size": 22.5, "mean_absolute_difference_in_changes_between_members_as_percent_of_their_mean_size": 32.9}, "RPBE-D3 against r²SCAN+rVV10": {"on_each_member's_sign": {"agree": 4, "disagree": 0, "too_close_to_tell": 1}, "on_each_pair's_order": {"agree": 6, "disagree": 2, "too_close_to_tell": 2}, "mean_difference": 0.138, "mean_absolute_difference_as_percent_of_the_mean_size": 26.7, "mean_absolute_difference_in_changes_between_members_as_percent_of_their_mean_size": 66.4}, "HSE06-D3 against r²SCAN+rVV10": {"on_each_member's_sign": {"agree": 5, "disagree": 0}, "on_each_pair's_order": {"agree": 7, "disagree": 0, "too_close_to_tell": 3}, "mean_difference": -0.052, "mean_absolute_difference_as_percent_of_the_mean_size": 10.1, "mean_absolute_difference_in_changes_between_members_as_percent_of_their_mean_size": 16.4}, "ωB97M-V against r²SCAN+rVV10": {"on_each_member's_sign": {"agree": 5, "disagree": 0}, "on_each_pair's_order": {"agree": 7, "disagree": 0, "too_close_to_tell": 3}, "mean_difference": -0.016, "mean_absolute_difference_as_percent_of_the_mean_size": 3.1, "mean_absolute_difference_in_changes_between_members_as_percent_of_their_mean_size": 4.8}}}]}